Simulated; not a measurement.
{"series": "Local modes of C_O–C_O(0) across hosts", "what_changes": "the host", "about": "These values are gathered from the members' own records, and the series may have further members that aren't given here. A pair of members is compared in the methods that have both. The methods disagree on it if two put it in opposite orders, each by more than any stated margin, and it's otherwise too close to tell if one is within that margin. Signs are counted likewise. A percentage is null where the mean size is within the margin. Agreement between methods doesn't show that they're right.", "quantities": [{"quantity": "the harmonic wavenumber of the highest local vibrational mode of the defect's light atoms and their neighbours, in cm⁻¹", "methods_and_checks": ["Plane-wave PAW DFT in VASP, by finite displacements, in cells of 64 to 224 sites. Each method relaxes the defect itself, on one fixed lattice. A mode counts as local only outside the host's phonon bands, so a defect with none may still vibrate faster than one whose mode lies in a gap between them. Another method's value is for the mode that is highest in r²SCAN, though it may not be that method's own highest. It's r²SCAN's value times their ratio, which may be from a smaller cell or fewer k-points. A small v is a vacancy. For modes of heavier atoms, r²SCAN passed a check against 45 measured lines in semiconductors, with none in an oxide. It found no mode for one. Its harmonic values of the rest were 2.0% off on average and 9% at worst, and its changes between defects in one host were 8% off, with the right sign in 269 of the 270 that were over 3%. HSE06 was about 2% off, and PBEsol and RPBE 3 to 4% too low."], "members": [{"member": "Hf₀.₅Zr₀.₅O₂ in hafnia's polar orthorhombic form, with Hf and Zr in alternate (001) planes", "note": "In r²SCAN it lies 79% above the host's phonon bands. The light atom with the largest share is C (51%), which is nearest to C at 1.36 Å and Zr at 2.18 Å.", "r²SCAN": 1402.0, "HSE06": 1437.0, "PBEsol": 1387.0, "RPBE": 1378.0}, {"member": "monoclinic HfO₂", "note": "In r²SCAN it lies 62% above the host's phonon bands. The light atom with the largest share is C (52%), which is nearest to C at 1.39 Å and Hf at 2.17 Å.", "r²SCAN": 1327.0, "HSE06": 1362.0, "PBEsol": 1317.0, "RPBE": 1310.0}, {"member": "monoclinic ZrO₂", "note": "In r²SCAN it lies 69% above the host's phonon bands. The light atom with the largest share is C (51%), which is nearest to C at 1.37 Å and Zr at 2.18 Å.", "r²SCAN": 1364.0, "HSE06": 1394.0, "PBEsol": 1348.0, "RPBE": 1340.0}, {"member": "polar orthorhombic HfO₂", "note": "In r²SCAN it lies 74% above the host's phonon bands. The light atom with the largest share is C (51%), which is nearest to C at 1.37 Å and Hf at 2.16 Å.", "r²SCAN": 1368.0, "HSE06": 1403.0, "PBEsol": 1355.0, "RPBE": 1345.0}, {"member": "α-Al₂O₃", "note": "In r²SCAN it lies 35% above the host's phonon bands. The light atom with the largest share is C (51%), which is nearest to C at 1.44 Å and Al at 1.95 Å.", "r²SCAN": 1183.0, "HSE06": 1233.0, "PBEsol": 1203.0, "RPBE": 1186.0}], "agreement": {"margin": 10.0, "all methods": {"on_each_member's_sign": {"agree": 5, "disagree": 0}, "on_each_pair's_order": {"agree": 9, "disagree": 0, "too_close_to_tell": 1}}, "HSE06 against r²SCAN": {"on_each_member's_sign": {"agree": 5, "disagree": 0}, "on_each_pair's_order": {"agree": 9, "disagree": 0, "too_close_to_tell": 1}, "mean_difference": 37.0, "mean_absolute_difference_as_percent_of_the_mean_size": 2.8, "mean_absolute_difference_in_changes_between_members_as_percent_of_their_mean_size": 8.4}, "PBEsol against r²SCAN": {"on_each_member's_sign": {"agree": 5, "disagree": 0}, "on_each_pair's_order": {"agree": 9, "disagree": 0, "too_close_to_tell": 1}, "mean_difference": -6.8, "mean_absolute_difference_as_percent_of_the_mean_size": 1.1, "mean_absolute_difference_in_changes_between_members_as_percent_of_their_mean_size": 16.1}, "RPBE against r²SCAN": {"on_each_member's_sign": {"agree": 5, "disagree": 0}, "on_each_pair's_order": {"agree": 9, "disagree": 0, "too_close_to_tell": 1}, "mean_difference": -17.0, "mean_absolute_difference_as_percent_of_the_mean_size": 1.4, "mean_absolute_difference_in_changes_between_members_as_percent_of_their_mean_size": 12.7}}}]}